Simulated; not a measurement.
{"series": "The size of Cu on a site of Ge in crystals with a gap, at the charge 0", "what_changes": "the host", "about": "These values are gathered from the members' own records, and the series may have further members that aren't given here. A pair of members is compared in the methods that have both. The methods disagree on it if two put it in opposite orders, each by more than any stated margin, and it's otherwise too close to tell if one is within that margin. Signs are counted likewise. A percentage is null where the mean size is within the margin. Agreement between methods doesn't show that they're right.", "quantities": [{"quantity": "the relaxation volume, in Å³", "methods_and_checks": ["Plane-wave PAW DFT, from supercells' stresses, with each method on its own lattice. Against measurements, and as a share of their mean size, HSE06 missed the volumes of 12 dopants in Si, Ge, GaAs and diamond by 20% on average, the pressure shifts of 16 levels in Si, Ge, GaAs and InP by 19%, and the traceless dipoles of 6 defects in Si and diamond by 26%, with every clear sign right. Most of those levels' shifts are largely the band's own. No other host was checked, and so no oxide or nitride."], "members": [{"member": "germanium", "note": "This volume may depend on the supercell."}, {"member": "rutile GeO2", "HSE06": 3.3, "DD-r²SCAN": 3.1, "r²SCAN": 2.2}]}]}